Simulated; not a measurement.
{"subject": "Segregation of Mg to the Σ5 (210)[001] symmetric tilt boundary of Cu (fcc)", "series": ["Guests at the Σ5 (210)[001] symmetric tilt boundary of Cu (fcc), in which the guest changes", "Mg at the grain boundaries of Cu (fcc), in which the boundary changes", "Mg at the Σ5 (210)[001] symmetric tilt boundary of fcc metals, in which the host changes"], "method": "Plane-wave PAW r²SCAN, at a cutoff of 450 eV, with no spin–orbit coupling, zero-point energy or entropy. The periodic cell has 180 sites and one guest for every 0.86 nm² of the boundary, 8.8 Å from its images. Its size is fixed, and its second boundary, whose atoms are held, is 12.3 Å away. The learned potential PET-MAD proposed forms at the boundary from 20 starts. r²SCAN relaxed 6 of those forms, mostly the likeliest to be lowest. The perfect crystal, in a cell of 108 sites, was searched likewise. The starts had the guest both on sites and in holes, and an atom that it replaces goes to the perfect crystal. A guest beside a vacancy wasn't tried, and a large one may lie lower there. Relaxations ran to 0.015 eV/Å, looser than the program's default, on 4 k-points with a Gaussian smearing of 0.25 eV. Each energy is a single point on 27 k-points, at a smearing of 0.15 eV, with a search for lower electronic states, extrapolated to no smearing. In those the program solves a few k-points and interpolates to the rest, which isn't its default, and the search's trials take a coarser mesh. The other cells' meshes are about as dense. The other methods are such single points on r²SCAN's lowest structures, scaled to their own volume of Cu: PBEsol (360 eV, lengths × 0.9964) and RPBE (360 eV, lengths × 1.0269). Neighbours are an element's atoms up to 1.25 times as far as its nearest. A segregation energy is a form's energy less that of the guest's lowest form in the perfect crystal, so a negative one means that the boundary binds it. Whether the guest would dissolve or precipitate isn't tested.", "known_errors": "In our tests on 14 cases in metals, twice the area moved the lowest segregation energy by 0.04 eV on average (6% of the mean size, and at most 0.20 eV), and the change in the work of separation by 0.05 eV on average (5% of the mean size, and at most 0.39 eV). Harder searches on other potentials found a form over 0.05 eV lower, in the bulk or at the boundary, in none of 40 random cases, and on the faces in 1 of 40.", "lab_check": "This sort missed its lab check, of segregation energies in metals. Differences between guests' enthalpies in one metal were off by 0.43 eV, or 139% of their measured size. The median of three of our higher-energy boundaries stood for a polycrystal. Ours is the lowest site's energy at 0 K, while a measurement is made hot, and averages over many sites.", "clean_boundary": {"method": "r²SCAN", "crystal": "fcc", "sigma": 5, "disorientation_deg": 36.87, "energy_J_m2": 0.999, "excess_volume_A": 0.35, "work_of_separation_J_m2": 2.86, "roomiest_hole_radius_A": 2.02, "roomiest_hole_radius_in_the_bulk_A": 1.79, "repeat_in_coincidence_cells": 1, "found_by": "A search of 1,082 trials on interatomic potentials, ranked by the learned PET-MAD, varied the grains' slide, the boundary's number of atoms and its repeat, at the crystal's composition. r²SCAN relaxed the lowest candidates, and this is the lowest of those that ended soundly, or the simplest that ties with it."}, "in_the_perfect_crystal": [{"form": "in place of Cu", "r²SCAN": {"site_without_the_guest": {"neighbours": "12 Cu at a mean 2.53 Å", "Voronoi_volume_A3": 11.4}, "guest_to_neighbours_A": {"Cu": [2.58, 2.58, 2.58, 2.58, 2.58, 2.58, 2.58, 2.58, 2.58, 2.58, 2.58, 2.58]}, "guest_Voronoi_volume_A3": 12.2, "largest_move_of_the_host_A": 0.05, "guest_Bader_charge_e": 1.59}}], "at_the_boundary": [{"form": "in place of Cu, on the plane (the roomiest site)", "such_places_per_nm2": 7.0, "r²SCAN": {"site_without_the_guest": {"neighbours": "12 Cu at a mean 2.63 Å", "Voronoi_volume_A3": 13.3}, "guest_to_neighbours_A": {"Cu": [2.67, 2.67, 2.67, 2.67, 2.69, 2.69, 2.69, 2.7, 2.7, 2.7, 2.75, 2.76]}, "guest_Voronoi_volume_A3": 14.4, "largest_move_of_the_host_A": 0.12, "guest_Bader_charge_e": 1.58, "segregation_energy_eV": -0.58}}, {"form": "in place of Cu, 1.7 Å from the plane", "such_places_per_nm2": 13.99, "r²SCAN": {"site_without_the_guest": {"neighbours": "11 Cu at a mean 2.55 Å", "Voronoi_volume_A3": 12.5}, "guest_off_that_site_A": 0.44, "guest_to_neighbours_A": {"Cu": [2.52, 2.52, 2.58, 2.62, 2.63, 2.68, 2.76, 2.76, 2.85, 2.86, 2.99, 2.99]}, "guest_Voronoi_volume_A3": 14.2, "largest_move_of_the_host_A": 0.3, "guest_Bader_charge_e": 1.6, "segregation_energy_eV": -0.48}}, {"form": "on a site of Cu, whose atom it has pushed into a hole, on the plane", "such_places_per_nm2": 7.0, "r²SCAN": {"site_without_the_guest": {"neighbours": "12 Cu at a mean 2.63 Å", "Voronoi_volume_A3": 13.3}, "guest_to_neighbours_A": {"Cu": [2.55, 2.65, 2.65, 2.68, 2.68, 2.68, 2.68, 2.74, 2.74, 2.78, 2.78, 2.79, 2.79]}, "guest_Voronoi_volume_A3": 13.9, "largest_move_of_the_host_but_for_the_pushed_atom_A": 0.43, "guest_Bader_charge_e": 1.59, "segregation_energy_eV": -0.17}}, {"form": "in place of Cu, 2.6 Å from the plane", "such_places_per_nm2": 13.99, "r²SCAN": {"site_without_the_guest": {"neighbours": "12 Cu at a mean 2.53 Å", "Voronoi_volume_A3": 11.5}, "guest_to_neighbours_A": {"Cu": [2.53, 2.54, 2.56, 2.59, 2.59, 2.59, 2.6, 2.63, 2.63, 2.63, 2.63, 2.68]}, "guest_Voronoi_volume_A3": 12.4, "largest_move_of_the_host_A": 0.11, "guest_Bader_charge_e": 1.59, "segregation_energy_eV": -0.08}}, {"form": "in place of Cu, 1.1 Å from the plane", "such_places_per_nm2": 13.99, "r²SCAN": {"site_without_the_guest": {"neighbours": "10 Cu at a mean 2.49 Å", "Voronoi_volume_A3": 11.8}, "guest_to_neighbours_A": {"Cu": [2.33, 2.53, 2.54, 2.54, 2.58, 2.58, 2.62, 2.67, 2.74, 2.75]}, "guest_Voronoi_volume_A3": 13.5, "largest_move_of_the_host_A": 0.29, "guest_Bader_charge_e": 1.56, "segregation_energy_eV": -0.01}}, {"form": "in place of Cu, 3.4 Å from the plane (the tightest site)", "such_places_per_nm2": 13.99, "r²SCAN": {"site_without_the_guest": {"neighbours": "12 Cu at a mean 2.53 Å", "Voronoi_volume_A3": 11.4}, "guest_to_neighbours_A": {"Cu": [2.47, 2.56, 2.56, 2.56, 2.57, 2.58, 2.58, 2.59, 2.62, 2.62, 2.67, 2.67]}, "guest_Voronoi_volume_A3": 12.2, "largest_move_of_the_host_A": 0.1, "guest_Bader_charge_e": 1.59, "segregation_energy_eV": 0.04}}], "lowest_form": {"segregation_energy_eV": {"r²SCAN": -0.58, "PBEsol": -0.6, "RPBE": -0.5}, "agreement": "The methods agree on the sign. In r²SCAN, PBEsol and RPBE the boundary binds the guest. They span 0.10 eV, or 17% of the largest."}, "cohesion": {"method": "The cell is parted at the weakest cut that was found for the clean boundary (others may be as weak) by 13 Å of vacuum, with a dipole correction, and relaxed. The change in the work of separation is the guest's energy on the faces less that in its lowest form at the boundary (Rice and Wang's measure), so a positive one strengthens it and a negative one embrittles it. This is ideal brittle parting, with no plasticity, and it matters only as far as the guest gathers there. r²SCAN relaxed 3 of the potential's forms on the faces.", "lab_check": "This sort passed its lab check, of the sign of a guest's effect on cohesion in metals. Most of those measurements are loose, and the size of the change is unchecked.", "with_the_guest_in_its_lowest_form_on_or_just_under_either_face": {"form": "in place of Cu, 0.4 Å beyond the outermost plane of a face", "r²SCAN": {"site_without_the_guest": {"neighbours": "6 Cu at a mean 2.46 Å"}, "guest_off_that_site_A": 0.37, "guest_to_neighbours_A": {"Cu": [2.64, 2.64, 2.65, 2.65, 2.7, 2.71]}, "largest_move_of_the_host_A": 0.07, "guest_Bader_charge_e": 1.38, "change_in_work_function_eV": -0.31, "segregation_energy_eV": -0.95}, "change_in_work_of_separation_eV_per_guest": {"r²SCAN": -0.37, "PBEsol": -0.41, "RPBE": -0.07}, "at_this_coverage": {"r²SCAN": {"J_m2": -0.07, "percent_of_the_clean_work": -2.4}}, "agreement": "The methods agree on the sign. In r²SCAN, PBEsol and RPBE it lowers the work of separation of the boundary. They span 0.34 eV, or 83% of the largest."}, "with_the_guest_left_where_that_cut_finds_it": "the same form"}, "structure": {"about": "The lowest form at the boundary, relaxed in r²SCAN, in Å, from the guest outwards. The boundary is normal to z.", "cell": [[10.727, 0.0, 0.0], [3.576, 7.995, 0.0], [0.0, 0.0, 24.686]], "atoms": "Mg 0.00 0.00 0.00; Cu -1.86 1.53 -1.15; Cu -1.86 1.53 1.15; Cu 1.86 1.53 -1.15; Cu 1.86 1.54 1.15; Cu 1.82 -0.90 1.77; Cu 1.82 -0.90 -1.77; Cu -1.82 -0.91 1.77; Cu -1.82 -0.91 -1.77; Cu 0.00 0.69 -2.61; Cu 0.00 0.69 2.61; Cu 0.01 -2.50 1.15; Cu 0.00 -2.51 -1.15; Cu 0.00 3.06 -1.65; Cu 0.00 3.07 1.65; Cu -3.54 -0.07 0.00; Cu 3.56 -0.06 0.00; Cu 0.00 -1.68 3.42; Cu 0.00 -1.69 -3.41; Cu 1.82 3.94 0.00; Cu -1.81 3.95 0.00; Cu -3.60 0.66 -2.60; Cu -3.60 0.66 2.60; Cu 3.61 0.66 -2.59; Cu 3.61 0.66 2.59; Cu 3.57 -2.48 1.14; Cu -1.79 2.30 -3.42; Cu 3.57 -2.48 -1.14; Cu 1.80 2.30 -3.42; Cu -1.79 2.30 3.42; Cu 1.80 2.30 3.42; Cu -3.57 -2.51 1.14; Cu -3.57 -2.51 -1.13; Cu -1.79 -0.11 4.19; Cu -1.79 -0.11 -4.19; Cu 1.80 -0.11 -4.19; Cu 1.80 -0.11 4.19; Cu 1.80 -3.32 2.59; Cu 1.80 -3.32 -2.59; Cu -1.79 -3.35 2.57; Cu -1.79 -3.36 -2.57; Cu -3.61 3.12 -1.70; Cu -3.61 3.12 1.70; Cu 3.62 3.10 -1.71; Cu 3.62 3.10 1.71; Cu 0.00 1.49 -5.00; Cu 0.00 1.49 5.00; Cu -3.59 -1.71 3.42; Cu -3.59 -1.72 -3.42; Cu 3.60 -1.70 3.43; Cu 3.60 -1.71 -3.43; Cu 0.00 3.87 -4.16; Cu -5.35 -0.91 1.67; Cu 0.00 3.87 4.16; Cu -5.35 -0.91 -1.67; Cu 5.37 1.49 -1.13; Cu 5.37 1.50 1.13; Cu -1.79 -2.52 4.97; Cu -1.79 -2.52 -4.97; Cu 1.79 -2.51 4.98; Cu 1.79 -2.51 -4.98; Cu 0.00 -0.91 -5.79; Cu 0.00 -0.91 5.80; Cu -3.58 1.49 -4.99; Cu -3.58 1.49 4.99; Cu 3.59 1.49 -4.99; Cu 3.59 1.49 4.99; Cu 5.36 3.96 0.00; Cu -3.57 3.88 -4.18; Cu -3.57 3.88 4.18; Cu 3.58 3.89 -4.17; Cu 3.58 3.89 4.17; Cu 5.37 2.30 -3.42; Cu 5.37 2.30 3.42; Cu -5.36 -0.12 4.19; Cu -5.36 -0.12 -4.19; Cu -1.78 3.09 -5.80; Cu 1.79 3.09 -5.80; Cu -1.78 3.09 5.80; Cu 1.79 3.09 5.80; Cu -5.36 -3.35 2.56; Cu -5.36 -3.35 -2.56; Cu -1.79 0.69 -6.58; Cu -1.79 0.69 6.58; Cu 1.80 0.69 -6.58; Cu 1.80 0.69 6.58; Cu -3.57 -0.91 -5.80; Cu -3.57 -0.91 5.80; Cu 3.59 -0.91 -5.80; Cu 3.58 -0.91 5.80; Cu 0.00 -3.31 -6.57; Cu 0.00 -3.31 6.57; Cu 0.01 2.29 -7.39; Cu 0.01 2.30 7.39; Cu -5.36 -2.52 4.99; Cu -5.36 -2.53 -4.98; Cu -1.78 -1.70 -7.38; Cu -1.78 -1.70 7.38; Cu 1.79 -1.70 -7.38; Cu 1.79 -1.70 7.38; Cu -3.57 -3.31 -6.57; Cu -3.57 -3.31 6.57; Cu 3.58 -3.31 -6.57; Cu 3.58 -3.31 6.57; Cu 0.00 -0.10 -8.19; Cu 0.01 -0.10 8.19; Cu 5.37 3.09 -5.80; Cu 5.37 3.09 5.80; Cu 5.37 0.69 -6.58; Cu 5.37 0.69 6.58; Cu -3.57 2.30 -7.39; Cu -3.57 2.30 7.39; Cu 3.58 2.30 -7.39; Cu 3.58 2.30 7.39; Cu -3.57 -0.10 -8.19; Cu -3.57 -0.10 8.20; Cu 3.58 -0.10 -8.19; Cu 3.58 -0.10 8.20; Cu -1.78 1.48 -8.95; Cu -1.78 1.48 8.95; Cu 1.79 1.48 -8.95; Cu 1.80 1.48 8.95; Cu -1.78 3.89 -8.19; Cu 1.79 3.89 -8.19; Cu -1.78 3.89 8.20; Cu 1.79 3.89 8.19; Cu -5.36 -1.71 -7.38; Cu -5.36 -1.71 7.38; Cu 0.00 -2.52 -8.94; Cu 0.01 -2.52 8.94; Cu -3.57 -2.52 -8.94; Cu -3.57 -2.52 8.94; Cu 3.58 -2.52 -8.94; Cu 3.58 -2.52 8.94; Cu -1.78 -0.88 -9.78; Cu -1.78 -0.88 9.78; Cu 1.79 -0.88 -9.78; Cu 1.79 -0.88 9.79; Cu 0.01 3.12 -9.79; Cu 0.01 3.12 9.79; Cu 5.37 1.48 -8.95; Cu 5.37 1.48 8.95; Cu 5.37 3.90 -8.19; Cu 5.37 3.90 8.19; Cu 0.01 0.69 -10.67; Cu 0.01 0.69 10.67; Cu -3.57 3.12 -9.79; Cu -3.57 3.12 9.79; Cu 3.58 3.12 -9.79; Cu 3.58 3.12 9.79; Cu -5.36 -0.88 -9.78; Cu -5.36 -0.88 9.79; Cu -3.57 0.69 -10.67; Cu -3.57 0.69 10.67; Cu 3.58 0.69 -10.67; Cu 3.58 0.69 10.67; Cu -1.78 -3.31 -10.67; Cu -1.78 -3.31 10.67; Cu 1.79 -3.31 -10.67; Cu 1.79 -3.31 10.67; Cu 0.01 -1.73 -11.21; Cu 0.01 -1.73 11.21; Cu -1.78 2.27 -11.21; Cu 1.79 2.27 -11.21; Cu -1.78 2.27 11.21; Cu 1.79 2.27 11.21; Cu -3.57 -1.73 -11.21; Cu -3.57 -1.73 11.21; Cu 3.58 -1.73 -11.21; Cu 3.58 -1.73 11.21; Cu -5.36 -3.31 -10.67; Cu -5.36 -3.31 10.67; Cu -1.78 -0.18 -12.34; Cu 1.79 -0.18 -12.34; Cu 5.37 2.27 -11.21; Cu 5.37 2.27 11.21; Cu 0.01 3.82 -12.34; Cu -3.57 3.82 -12.34; Cu 3.58 3.82 -12.34; Cu -5.36 -0.18 -12.34"}, "run_times": ["relaxations with the learned potential PET-MAD, which propose the guest's sites, 3 runs (108 to 180 atoms): 161 to 233 s each on 16 vCPUs (AMD EPYC).", "r²SCAN relaxation, 5 runs (108 to 180 atoms): 95 to 590 s each on 8 vCPUs (AMD EPYC).", "r²SCAN single point, with a search for lower electronic states, in the DFT code (108 atoms): 354 s on 16 vCPUs (AMD EPYC).", "r²SCAN single point, with a search for lower electronic states, in the DFT code, 9 runs (108 to 181 atoms): 30 to 111 s each on one H200.", "PBEsol stresses of the perfect crystal, for its lattice, in the DFT code (1 atoms): 4 s on 16 vCPUs (AMD EPYC).", "PBEsol single point, with a search for lower electronic states, in the DFT code, 2 runs (108 atoms): 319 to 541 s each on 8 vCPUs (AMD EPYC).", "RPBE stresses of the perfect crystal, for its lattice, in the DFT code (1 atoms): 5 s on 16 vCPUs (AMD EPYC).", "RPBE single point, with a search for lower electronic states, in the DFT code, 2 runs (108 atoms): 466 to 658 s each on 8 vCPUs (AMD EPYC).", "r²SCAN relaxation, 3 runs (180 to 181 atoms): 10 to 14 s each on one H100.", "r²SCAN relaxation, 6 runs (180 atoms): 10 to 21 s each on one H200.", "r²SCAN single point, with a search for lower electronic states, in the DFT code, 2 runs (180 atoms): 67 to 94 s each on one H100.", "PBEsol single point, with a search for lower electronic states, in the DFT code, 2 runs (180 atoms): 28 s each on one H200.", "RPBE single point, with a search for lower electronic states, in the DFT code, 2 runs (180 atoms): 27 to 37 s each on one H200.", "RPBE single point, with a search for lower electronic states, in the DFT code (180 atoms): 31 s on one H100.", "r²SCAN relaxation, 3 runs (180 to 181 atoms): 252 to 310 s each on 16 vCPUs (AMD EPYC).", "PBEsol single point, with a search for lower electronic states, in the DFT code (180 atoms): 37 s on one H100.", "PBEsol single point, with a search for lower electronic states, in the DFT code (180 atoms): 823 s on 16 vCPUs (AMD EPYC).", "RPBE single point, with a search for lower electronic states, in the DFT code (180 atoms): 585 s on 16 vCPUs (AMD EPYC)."]}